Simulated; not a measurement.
{"formula": "RaHgO2", "space_group": "R-3m", "property": "orbital make-up of the electronic states", "method": {"name": "r²SCAN+rVV10, with Löwdin's projections of the states", "program": "our DFT code", "known_error": "In our tests on 61 crystals, our DFT code and VASP agreed within 0.05 eV on a centre and 1 point on a share nine times in ten, but another choice of orbitals often changes a share by 10 to 60% of itself, and typically moves a centre by 0.1 eV, or by 0.3 for an early metal's d and 0.7 for a metal's p."}, "notes": ["Our DFT code projects the states on free atoms' orbitals, made orthogonal by Löwdin's method, and our own script averages over energy, so counts and shares are approximate.", "A shell's centre is the mean energy of the middle 80% of its filled states, over all its element's atoms, and its marks are the means around their 10% and 90% points. Its count includes its share of the bonds, so a formally empty shell has one too.", "What a shell has below the lowest energy that is counted, as in the 2s bands of N, O and F, is left out, so its count can be short.", "Energies are from the valence-band top, and states are counted down to −12 eV, or −17 for Hg 5d. A shell may have gaps between its marks, so its centre is a mean and needn't be a level. Weight in a distant band can pull a mark far out, and the centre too.", "The shares of the highest filled and the lowest empty state are means over any states that are degenerate with them. Those within 0.3 eV can differ, since a flatter band nearby can outweigh that state.", "The empty d shell of Ra is projected on for the shares, and not for the counts.", "The d shell of Ra is wide enough to take in part of the neighbours' states, so its weight in the filled states can be too high.", "These states are calculated without spin–orbit coupling, which would split Hg 5d.", "The remaining notes are on the crystal's structure and ground state.", "Nearly all the compounds of Ra from which the hull is built are copies of like elements' compounds, so a missing competing phase is likelier than usual.", "The gap in r²SCAN+rVV10 is typically 20 to 30% too narrow, by our tests."], "caution": "Some of these results are doubtful; see the notes after them.", "values": {"filled_shells": {"Hg 5d": {"electrons_per_atom": 9.6, "centre_eV": -6.18, "lower_mark_eV": -6.6, "upper_mark_eV": -5.1}, "O 2p": {"electrons_per_atom": 5.3, "centre_eV": -1.53, "lower_mark_eV": -5.1, "upper_mark_eV": -0.3}}, "shares_within_0.3_eV_of_the_valence_band_top_percent": {"O 2p": 84, "Hg 5d": 7, "Ra 6d": 2, "the rest": 6}, "shares_within_0.3_eV_of_the_conduction_band_bottom_percent": {"O 2p": 25, "Hg 5d": 13, "the rest": 62}, "shares_of_the_highest_filled_state_percent": {"O 2p": 86, "Hg 5d": 7, "the rest": 7}, "shares_of_the_lowest_empty_state_percent": {"O 2p": 22, "Hg 5d": 13, "the rest": 65}}, "structure": {"cell": {"a": 4.225, "c": 19.575}, "sites": [["Ra", "3a", 0, 0, 0], ["Hg", "3b", 0, 0, 0.5], ["O", "6c", 0, 0, 0.3998]], "relaxed_in": "r²SCAN+rVV10", "starting_structure": "a guess, made by putting other elements into another crystal's structure, with its cell estimated from like compounds, by learned potentials and a fit to DFT's volumes"}, "ground_state": {"method": "r²SCAN+rVV10", "program": "our DFT code", "energy_above_hull_meV_per_atom": 0, "magnetic_order": "none"}, "notes_on_the_results": {"notes": ["The rest of the states lies in shells that aren't named, such as most elements' outer s, or in no orbital, as between the atoms. At the conduction-band bottom it is so large that the named shells are a poor description. Most metals' empty p shells aren't projected on, so their neighbours' counts and shares take in part of that weight."]}, "run_times": {"this_property": ["Our DFT code, r²SCAN+rVV10 single point with density of states, 2 runs (4 atoms, 7×7×7 k-mesh, 16×16×16 k-mesh for the density of states): 18 to 19 s each on 16 vCPUs (Intel Xeon).", "Of these, the runs added for the analysis of the shells (methods run: r²SCAN+rVV10) used 4.8 vCPU-minutes.", "Of these, the runs added for the analysis of the band edges (methods run: r²SCAN+rVV10) used 5.1 vCPU-minutes.", "A calculation may also rest on runs that weren't added for it."]}}